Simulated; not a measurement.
{"material": "SiC₂N₄(110) on monolayer GaSe", "what": "A dielectric film's permittivity, and the inverse capacitance of its ideal interface, calculated in r²SCAN+rVV10", "method": "The two crystals were to be joined by the learned potential PET-MAD, and then relaxed and gated in r²SCAN+rVV10.", "no_value": "The search with the learned potential PET-MAD found no abrupt interface. In its best placings, atoms crossed it, moved far, formed molecules or collapsed together.", "bulk_crystal": {"method": "The dielectric response of the film's bulk crystal in r²SCAN+rVV10, along the film's normal, at 0 K and in a fixed cell", "program": "dft", "known_error": "Against measurements, the electronic value was 5% too high on average (41 crystals). The static one was a median of 5% off (43), but up to 60% too high where a mode is soft, and over three times too high in rutile.", "why_null": "The crystal has an unstable mode at 0 K, and so no static permittivity.", "pressure_at_this_lattice_GPa": -0.1, "static_permittivity": null, "electronic_permittivity": 2.49}, "run_times": ["structure search with the learned potential PET-MAD and D3, with no result: 1,078 s on 16 vCPUs (AMD EPYC).", "r²SCAN+rVV10 dielectric response of the bulk crystal (14 atoms): 50 s on 16 vCPUs (AMD EPYC)."]}